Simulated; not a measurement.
{"series": "Pairs of a vacancy of Si with a defect between the sites in silicon, at the charge -1", "what_changes": "the partner", "about": "These values are gathered from the members' own records, and the series may have further members that aren't given here. A pair of members is compared in the methods that have both. The methods disagree on it if two put it in opposite orders, each by more than any stated margin, and it's otherwise too close to tell if one is within that margin. Signs are counted likewise. A percentage is null where the mean size is within the margin. Agreement between methods doesn't show that they're right.", "quantities": [{"quantity": "the relaxation volume with the Fermi level tied to the valence band's edge, in Å³", "methods_and_checks": ["Plane-wave PAW DFT, from supercells' stresses, with each method on its own lattice. Against measurements, and as a share of their mean size, HSE06 missed the volumes of 12 dopants in Si, Ge, GaAs and diamond by 20% on average, the pressure shifts of 16 levels in Si, Ge, GaAs and InP by 19%, and the traceless dipoles of 6 defects in Si and diamond by 26%, with every clear sign right. Most of those levels' shifts are largely the band's own. No other host was checked, and so no oxide or nitride."], "members": [{"member": "an interstitial F", "HSE06": -1.2, "DD-r²SCAN": -1.0, "r²SCAN": -0.9}, {"member": "an interstitial H", "HSE06": -7.7, "DD-r²SCAN": -7.1, "r²SCAN": -7.2}, {"member": "an interstitial O", "HSE06": -11.7, "DD-r²SCAN": -11.3, "r²SCAN": -11.2}], "agreement": {"margin": 0.7, "all methods": {"on_each_member's_sign": {"agree": 3, "disagree": 0}, "on_each_pair's_order": {"agree": 3, "disagree": 0}}, "DD-r²SCAN against HSE06": {"on_each_member's_sign": {"agree": 3, "disagree": 0}, "on_each_pair's_order": {"agree": 3, "disagree": 0}, "mean_difference": 0.4, "mean_absolute_difference_as_percent_of_the_mean_size": 5.8, "mean_absolute_difference_in_changes_between_members_as_percent_of_their_mean_size": 3.8}, "r²SCAN against HSE06": {"on_each_member's_sign": {"agree": 3, "disagree": 0}, "on_each_pair's_order": {"agree": 3, "disagree": 0}, "mean_difference": 0.433, "mean_absolute_difference_as_percent_of_the_mean_size": 6.3, "mean_absolute_difference_in_changes_between_members_as_percent_of_their_mean_size": 1.9}}}]}